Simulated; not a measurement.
{"material": "P-6m2 NbN(10-11) on P3₁21 GeO₂(10-10)", "family": "metals on semiconductors and insulators", "design": {"substrate": "GeO2 P3_121", "film": "NbN P-6m2", "fit": 1}, "method": "One abrupt interface between two stoichiometric slabs in vacuum, at 0 K, with the film strained to the substrate. Indices are on the axes of each space group's standard setting. Each crystal was relaxed beforehand in r²SCAN+rVV10 in VASP. The learned potential PET-MAD ranked its faces and endings, and with D3 chose the arrangement, and but for magnetic metals and some other magnets set the film's thinning and inner displacements and each slab's far face, which DFT holds as they are. r²SCAN+rVV10 in our DFT code (PAW, 480 eV, dipole correction) relaxed up to 6 Å on each side of the interface, and the same atoms of each slab alone, for up to three pairs of endings. The values are those of the pair with the highest work of separation less the cost of its two cuts, which is the potential's less what the bare slabs gain in DFT. That pair's bare substrate is then looked up in a table, made once beforehand, of the slabs that this library's calculations relaxed for the same cut of that face. The lowest in the same cell and on the same k-mesh is taken, unless one on another mesh, or in a smaller cell that tiles this one, is clearly lower. Any with more paired anions is passed over. The table's slab is run as it stands, in this cell and on this k-mesh, and here it's 0.42 J/m² lower than the search's own. So the work of separation, the substrate's bare levels and the dipole are that slab's. The bare film is the search's own, and may not be its lowest. The field that carries the joined cell's band edges to the interface is still fitted with the search's own slab. Band edges are those of the unstrained bulk crystals in HSE06, plus any spin–orbit shift, lined up by the atoms' potentials in each slab's middle, and followed to the interface along any field there. The spin–orbit shifts of GeO₂ are from r²SCAN in VASP.", "check_against_measurements": {"summary": "The barriers were compared with published measurements on 249 pairs, whatever face was measured and with a pair's two barriers related by its measured gap, and were 0.45 eV off for electrons and 0.53 for holes (root mean square), with the largest misses on wide gaps. Their differences between two substrates under one metal beat predicting none, though for electrons only narrowly without the gaps of over 5 eV, but those between two metals on one substrate didn't: they were 0.44 eV off against 0.38, though 70% of those measured at 0.2 eV or more had the right sign. The works were compared with those of 62 pairs, mostly from liquid drops on ceramics or glass and then raised by 28% (the median by which the solid metals' calculated surface energies exceed their liquids' measured surface tensions), and were 0.76 J/m² too high on average, most of all on nitrides, SiC and diamond, and their differences were worse than predicting none (1.04 against 0.54 J/m²). The dipole is unchecked. Where two metals' barriers were calculated to differ by 0.65 eV or more, the measured difference was typically a third of that, so a ranking of metals is the calculation's, and may not hold in real contacts. The 25 electron barriers that were calculated at 0.6 eV or less, with 1.5 eV or more for holes, were 0.5 eV too low on average. About a fifth of the library was added after this comparison: most of its magnets, ordered alloys and semimetals, every crystal of over 24 atoms, and those with Pr, Nd or a noble gas. Eleven electron barriers with those metals, seven of them Cr's, were then 0.77 eV off, or 0.43 without Cr on BN, which was 2.2 eV too low. Three more were stopped unfinished.", "properties": {"electron barrier": {"bar": "missed, with an error in a change of substrate of 0.63 eV, against a bar of 0.40 and 1.31 for predicting no change", "least_change_taken_as_resolved": "0.65 eV"}, "hole barrier": {"bar": "missed, with an error in a change of substrate of 0.80 eV, against a bar of 0.40 and 1.71 for predicting no change", "least_change_taken_as_resolved": "0.8 eV"}}, "failed": {"a barrier's change between two metals on one substrate": "an error of 0.44 eV, against a bar of 0.40 and 0.38 for predicting no change", "work of separation": "an error in a change of 1.04 J/m², against a bar of 0.45 and 0.54 for predicting no change"}}, "known_limit": "Against measurements of liquid metals on crystals with a gap, this method's works of separation did worse than predicting no change. They are those of ideal, clean faces, and can be many times the measured ones, above all on diamond, SiC and nitrides.", "warnings": ["Nothing tests how far the two crystals would react in time, or whether this interface could be grown. Other faces, endings or oxygen contents can give very different values."], "caution": "Some of these results are doubtful; see the notes after them.", "substrate": {"formula": "GeO2", "space_group": "P3_121", "lattice_lengths_A": [4.927, 4.927, 5.651], "face": "(10-10)", "cells_in_the_ending": 1, "outer_planes_before_relaxing": "O, GeO at 0.5 Å, GeO at 1.2 Å, O at 1.6 Å", "on_the_relaxed_bare_face": "each element's outermost atom lies at a depth of 0.0 Å for O and 0.6 Å for Ge", "hse06_gap_eV": 5.43, "r2scan_rvv10_gap_without_spin_orbit_coupling_eV": 4.14, "spin_orbit_coupling_included": true, "bare_ionisation_energy_eV": 9.72, "bare_electron_affinity_eV": 4.28}, "film": {"formula": "NbN", "space_group": "P-6m2", "lattice_lengths_A": [2.948, 2.948, 2.873], "face": "(10-11)", "cells_in_the_ending": 1, "outer_planes_before_relaxing": "Nb, N at 0.3 Å, Nb at 1.9 Å, N at 2.2 Å", "on_the_relaxed_bare_face": "each element's outermost atom lies at a depth of 0.0 Å for Nb and 0.3 Å for N", "note": "The lattice lengths are the unstrained crystal's, and the bare levels the strained film's.", "bare_work_function_eV": 3.63}, "fit": "5 cells of NbN(10-11) on 2 of GeO₂(10-10), in 55.7 Å² and 160 atoms; the film is strained by +3.2% and −4.8% in the plane and +0.4% along its normal", "values": {"electron_barrier_eV": 0.73, "hole_barrier_eV": 4.7, "work_of_separation_J_per_m2": 3.52, "shortest_distance_across_A": 2.08, "interface_dipole_eV": -1.38}, "standard_errors": {}, "definitions": {"electron_barrier_eV": "The substrate's conduction edge less the Fermi level.", "hole_barrier_eV": "The Fermi level less the substrate's valence edge.", "work_of_separation_J_per_m2": "The energy to part the interface into two relaxed slabs, with the film still strained.", "shortest_distance_across_A": "The shortest distance between an atom of the substrate and one of the film.", "interface_dipole_eV": "How far joining raises the film's levels against the substrate's, from where a common vacuum level puts them."}, "search": ["the learned potential PET-MAD, with D3's dispersion, relaxed 64 placings of 2 pairs of endings, and has a work of separation of 3.92 J/m² for this one, against its own bare slabs", "GeO₂ ends, before relaxing and in one cell of its face, in O, GeO at 0.5 Å, GeO at 1.2 Å, O at 1.6 Å", "NbN ends, before relaxing and in one cell of its face, in Nb, N at 0.3 Å, Nb at 1.9 Å, N at 2.2 Å"], "other_endings": [], "bonding": "shortest distance across 2.08 Å (Nb–O, the film's atom first); contacts within 1.17 times their covalent radii and 0.7 Å of both atoms' shortest: Nb–O 10.8 per nm² at 2.08–2.36 Å, Nb–Ge 3.6 per nm² at 2.64–2.66 Å", "structure": {"cell_A": [[0.0, 5.651, 0.0], [-9.855, 0.0, 0.0], [0.0, 0.0, 48.0]], "symbols": "O Ge O O O Ge Ge O O O Ge O O O Ge Ge O O O Ge O O O Ge Ge O O O Ge O O O Ge Ge O O O Ge O O O Ge Ge O O O Ge O O O Ge Ge O O O Ge O O O Ge Ge O O O Ge O O O Ge Ge O O O Ge O O O Ge Ge O O O Ge O O O Ge Ge O O N Nb N Nb N Nb N Nb N Nb N Nb N Nb N Nb N Nb N Nb N Nb N Nb N Nb N Nb N Nb N Nb N Nb N Nb N Nb N Nb N Nb N Nb N Nb N Nb N Nb N Nb N Nb N Nb N Nb N Nb N Nb N Nb N Nb N Nb N Nb", "substrate_atoms": 90, "positions_from_the_learned_potential_A": [[-1.49, 0.48, 7.29], [-5.71, 1.82, 8.19], [-0.94, 3.28, 7.25], [-4.06, 1.38, 8.54], [-3.21, 4.32, 8.67], [-1.56, 4.62, 8.18], [-4.01, 5.58, 9.56], [-0.71, 4.97, 9.71], [-1.47, 2.23, 9.73], [-3.31, 0.4, 11.06], [-2.27, 1.8, 11.21], [-3.22, 3.22, 11.56], [-1.17, 1.4, 12.51], [-0.56, 4.26, 12.87], [-3.83, 3.77, 13.1], [-1.36, 0.0, 13.56], [-3.02, 5.16, 13.79], [-3.63, 2.37, 14.14], [-0.74, 0.49, 15.11], [-4.66, 1.88, 15.46], [-0.74, 3.28, 15.81], [-3.63, 1.4, 16.78], [-3.02, 4.26, 17.13], [-1.36, 3.77, 17.37], [-3.83, 0.0, 17.82], [-0.56, 5.16, 18.06], [-1.17, 2.37, 18.41], [-3.2, 0.49, 19.38], [-2.2, 1.88, 19.73], [-3.2, 3.28, 20.08], [-1.17, 1.4, 21.05], [-0.56, 4.26, 21.4], [-3.83, 3.77, 21.64], [-1.36, 5.65, 22.08], [-3.01, 5.15, 22.34], [-3.62, 2.38, 22.7], [-0.72, 0.46, 23.65], [-4.7, 1.85, 23.95], [-0.86, 3.15, 24.64], [-3.9, 1.54, 25.46], [-2.63, 4.79, 25.67], [-1.4, 3.7, 26.19], [-3.59, 0.28, 26.64], [-0.23, 4.45, 27.36], [-1.88, 2.49, 27.44], [-6.41, 0.48, 7.29], [-0.78, 1.82, 8.19], [-5.86, 3.28, 7.25], [-8.99, 1.38, 8.54], [-8.13, 4.32, 8.67], [-6.49, 4.62, 8.18], [-8.94, 5.58, 9.56], [-5.63, 4.97, 9.71], [-6.39, 2.23, 9.73], [-8.24, 0.4, 11.06], [-7.2, 1.8, 11.21], [-8.15, 3.22, 11.56], [-6.1, 1.4, 12.51], [-5.49, 4.26, 12.87], [-8.75, 3.77, 13.1], [-6.29, 0.0, 13.56], [-7.95, 5.16, 13.79], [-8.56, 2.37, 14.14], [-5.66, 0.49, 15.11], [-9.59, 1.88, 15.46], [-5.66, 3.28, 15.81], [-8.56, 1.4, 16.78], [-7.95, 4.26, 17.13], [-6.29, 3.77, 17.37], [-8.75, 0.0, 17.82], [-5.49, 5.16, 18.06], [-6.1, 2.37, 18.41], [-8.13, 0.49, 19.38], [-7.13, 1.88, 19.73], [-8.13, 3.28, 20.08], [-6.1, 1.4, 21.05], [-5.49, 4.26, 21.4], [-8.75, 3.77, 21.64], [-6.3, 5.64, 22.06], [-7.95, 5.16, 22.32], [-8.64, 2.42, 22.74], [-5.66, 0.44, 23.62], [-9.67, 1.89, 24.02], [-5.73, 3.23, 24.29], [-8.59, 1.64, 25.36], [-7.54, 4.78, 25.57], [-6.21, 3.71, 25.87], [-8.15, 0.47, 26.55], [-5.03, 4.61, 26.88], [-6.53, 2.37, 26.98], [-4.44, 0.42, 40.75], [-4.57, 2.47, 40.5], [-6.02, 1.65, 38.91], [-4.32, 0.37, 38.6], [-3.74, 1.79, 36.99], [-5.97, 1.63, 36.67], [-5.38, 3.06, 35.08], [-3.68, 1.77, 34.75], [-5.06, 0.94, 33.16], [-5.33, 3.04, 32.84], [-2.78, 1.08, 31.22], [-5.01, 0.93, 30.87], [-4.39, 2.38, 29.34], [-4.73, 4.46, 28.96], [-6.42, 3.81, 40.75], [-6.54, 0.21, 40.5], [-7.99, 5.04, 38.91], [-6.29, 3.76, 38.6], [-5.71, 5.18, 36.99], [-7.94, 5.02, 36.67], [-7.35, 0.8, 35.08], [-5.65, 5.16, 34.75], [-7.04, 4.32, 33.16], [-7.29, 0.78, 32.84], [-4.75, 4.47, 31.24], [-6.97, 4.3, 30.88], [-6.38, 0.09, 29.37], [-6.71, 2.17, 28.92], [-0.5, 4.94, 40.75], [-0.63, 1.34, 40.5], [-2.08, 0.52, 38.91], [-0.38, 4.89, 38.6], [-9.65, 0.66, 36.99], [-2.02, 0.5, 36.67], [-1.44, 1.93, 35.08], [-9.59, 0.64, 34.75], [-1.13, 5.46, 33.16], [-1.39, 1.91, 32.84], [-8.69, 5.58, 31.24], [-1.09, 5.43, 30.91], [-0.46, 1.19, 29.42], [-0.75, 3.27, 29.0], [-8.39, 1.55, 40.75], [-8.51, 3.6, 40.5], [-0.11, 2.78, 38.91], [-8.26, 1.5, 38.6], [-7.68, 2.92, 36.99], [-0.05, 2.76, 36.67], [-9.33, 4.19, 35.08], [-7.62, 2.9, 34.75], [-9.0, 2.06, 33.17], [-9.27, 4.17, 32.84], [-6.71, 2.2, 31.25], [-8.94, 2.03, 30.91], [-8.34, 3.43, 29.37], [-8.71, 5.52, 28.98], [-2.47, 2.68, 40.75], [-2.6, 4.73, 40.5], [-4.05, 3.91, 38.91], [-2.35, 2.63, 38.6], [-1.76, 4.05, 36.99], [-3.99, 3.89, 36.67], [-3.41, 5.32, 35.08], [-1.71, 4.03, 34.75], [-3.1, 3.2, 33.16], [-3.36, 5.31, 32.83], [-0.8, 3.33, 31.25], [-3.05, 3.2, 30.89], [-2.45, 4.63, 29.4], [-2.69, 1.09, 28.95]], "relaxed_positions_A": [[-1.49, 0.48, 7.29], [-5.71, 1.82, 8.19], [-0.94, 3.28, 7.25], [-4.06, 1.38, 8.54], [-3.21, 4.32, 8.67], [-1.56, 4.62, 8.18], [-4.01, 5.58, 9.56], [-0.71, 4.97, 9.71], [-1.47, 2.23, 9.73], [-3.31, 0.4, 11.06], [-2.27, 1.8, 11.21], [-3.22, 3.22, 11.56], [-1.17, 1.4, 12.51], [-0.56, 4.26, 12.87], [-3.83, 3.77, 13.1], [-1.36, 0.0, 13.56], [-3.02, 5.16, 13.79], [-3.63, 2.37, 14.14], [-0.74, 0.49, 15.11], [-4.66, 1.88, 15.46], [-0.74, 3.28, 15.81], [-3.63, 1.4, 16.78], [-3.02, 4.26, 17.13], [-1.36, 3.77, 17.37], [-3.83, 0.0, 17.82], [-0.56, 5.16, 18.06], [-1.17, 2.37, 18.41], [-3.2, 0.49, 19.38], [-2.2, 1.88, 19.73], [-3.2, 3.28, 20.08], [-1.17, 1.4, 21.05], [-0.56, 4.26, 21.4], [-3.83, 3.77, 21.64], [-1.36, 5.65, 22.09], [-3.02, 5.17, 22.31], [-3.62, 2.38, 22.69], [-0.69, 0.46, 23.64], [-4.69, 1.87, 23.97], [-0.9, 3.15, 24.58], [-3.9, 1.54, 25.46], [-2.53, 4.84, 25.66], [-1.34, 3.71, 26.17], [-3.58, 0.24, 26.63], [-0.15, 4.4, 27.34], [-1.83, 2.48, 27.4], [-6.41, 0.48, 7.29], [-0.78, 1.82, 8.19], [-5.86, 3.28, 7.25], [-8.99, 1.38, 8.54], [-8.13, 4.32, 8.67], [-6.49, 4.62, 8.18], [-8.94, 5.58, 9.56], [-5.63, 4.97, 9.71], [-6.39, 2.23, 9.73], [-8.24, 0.4, 11.06], [-7.2, 1.8, 11.21], [-8.15, 3.22, 11.56], [-6.1, 1.4, 12.51], [-5.49, 4.26, 12.87], [-8.75, 3.77, 13.1], [-6.29, 0.0, 13.56], [-7.95, 5.16, 13.79], [-8.56, 2.37, 14.14], [-5.66, 0.49, 15.11], [-9.59, 1.88, 15.46], [-5.66, 3.28, 15.81], [-8.56, 1.4, 16.78], [-7.95, 4.26, 17.13], [-6.29, 3.77, 17.37], [-8.75, 0.0, 17.82], [-5.49, 5.16, 18.06], [-6.1, 2.37, 18.41], [-8.13, 0.49, 19.38], [-7.13, 1.88, 19.73], [-8.13, 3.28, 20.08], [-6.1, 1.4, 21.05], [-5.49, 4.26, 21.4], [-8.75, 3.77, 21.64], [-6.3, 5.64, 22.08], [-7.95, 5.17, 22.3], [-8.64, 2.41, 22.71], [-5.63, 0.45, 23.61], [-9.66, 1.9, 24.03], [-5.75, 3.24, 24.29], [-8.61, 1.74, 25.38], [-7.41, 4.95, 25.63], [-6.22, 3.72, 25.89], [-7.89, 0.74, 26.61], [-4.94, 4.54, 26.84], [-6.54, 2.23, 26.86], [-4.43, 0.42, 40.75], [-4.56, 2.47, 40.5], [-6.01, 1.65, 38.91], [-4.31, 0.37, 38.61], [-3.73, 1.79, 36.99], [-5.95, 1.63, 36.67], [-5.37, 3.06, 35.08], [-3.67, 1.77, 34.76], [-5.06, 0.94, 33.16], [-5.32, 3.05, 32.84], [-2.78, 1.08, 31.22], [-5.01, 0.93, 30.89], [-4.4, 2.37, 29.39], [-4.81, 4.43, 28.97], [-6.4, 3.81, 40.75], [-6.53, 0.21, 40.5], [-7.98, 5.04, 38.91], [-6.28, 3.76, 38.61], [-5.7, 5.18, 36.99], [-7.93, 5.02, 36.67], [-7.34, 0.8, 35.08], [-5.64, 5.16, 34.76], [-7.03, 4.33, 33.16], [-7.29, 0.79, 32.84], [-4.73, 4.47, 31.24], [-6.98, 4.32, 30.92], [-6.39, 0.08, 29.39], [-6.65, 2.26, 28.99], [-0.49, 4.94, 40.75], [-0.62, 1.34, 40.5], [-2.07, 0.52, 38.91], [-0.37, 4.89, 38.61], [-9.64, 0.66, 36.99], [-2.01, 0.5, 36.67], [-1.43, 1.93, 35.08], [-9.58, 0.64, 34.76], [-1.12, 5.46, 33.16], [-1.39, 1.92, 32.84], [-8.69, 5.59, 31.23], [-1.07, 5.45, 30.91], [-0.44, 1.2, 29.41], [-0.74, 3.3, 29.0], [-8.38, 1.55, 40.75], [-8.5, 3.6, 40.5], [-0.1, 2.78, 38.91], [-8.25, 1.5, 38.61], [-7.67, 2.92, 36.99], [-0.04, 2.76, 36.67], [-9.32, 4.19, 35.08], [-7.61, 2.9, 34.76], [-9.0, 2.07, 33.16], [-9.27, 4.17, 32.84], [-6.69, 2.21, 31.26], [-8.95, 2.04, 30.92], [-8.33, 3.44, 29.4], [-8.68, 5.5, 28.97], [-2.46, 2.68, 40.75], [-2.59, 4.73, 40.5], [-4.04, 3.91, 38.91], [-2.34, 2.63, 38.61], [-1.75, 4.05, 36.99], [-3.98, 3.89, 36.67], [-3.4, 5.32, 35.08], [-1.7, 4.03, 34.76], [-3.09, 3.2, 33.16], [-3.36, 5.31, 32.83], [-0.78, 3.33, 31.25], [-3.04, 3.2, 30.89], [-2.39, 4.63, 29.38], [-2.66, 1.12, 28.96]], "largest_force_eV_per_A": 0.042}, "notes_on_the_results": {"warnings": ["The crystals have begun to react or mix, and the values include that. These atoms have lost at least half of their shortest bonds to their own crystal, and are bonded to the other: 1 O of GeO₂ (from Ge to Nb).", "Alone, the slab of GeO₂ has rearranged, moving an atom of O by 2.2 Å. Its bare levels are that slab's, and the work is measured against it.", "The method joins the film to the table's slab again only where under 0.5 J/m² of work is left, so this joined cell is the search's own, and may not be the lowest. A lower one would have a higher work, and could have another line-up and dipole.", "The comparison with measurements had each search's own bare slabs and joined cell, so it doesn't test a work that is found this way."]}, "run_times": ["structure search with the learned potential PET-MAD and D3 (160 atoms): 584 s on 16 vCPUs (AMD EPYC).", "r²SCAN+rVV10 potentials and edges of a bulk crystal in our DFT code (9 atoms): 4 s on 16 vCPUs (AMD EPYC).", "HSE06 band edges of a bulk crystal in our DFT code (9 atoms): 9 s on 16 vCPUs (AMD EPYC).", "r²SCAN+rVV10 relaxation of a slab in our DFT code, 3 runs (70 to 160 atoms): 67 to 833 s each on 16 vCPUs (AMD EPYC, Intel Xeon).", "r²SCAN+rVV10 single point of a slab in our DFT code (160 atoms): 227 s on 60 vCPUs (Intel Xeon).", "r²SCAN+rVV10 single point of a slab in our DFT code, 2 runs (70 to 90 atoms): 95 to 168 s each on 16 vCPUs (AMD EPYC, Intel Xeon).", "r²SCAN+rVV10 single point of the table's slab in our DFT code (90 atoms): 89 s on 16 vCPUs (Intel Xeon).", "HSE06 band edges of GeO₂, at listed points and over the zone, in our DFT code (9 atoms): 12 s on 16 vCPUs (Intel Xeon)."]}